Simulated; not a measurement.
{"film": "amorphous In–Sn oxide (In:Sn = 5:1)", "defect": "an oxygen vacancy", "series": "Oxygen vacancies in amorphous In–Sn oxide (In:Sn = 5:1), from site to site", "method": "Plane-wave PAW DFT in our DFT code, at the one k-point (¼, ¼, ¼) and at the film's own fixed lattice. r²SCAN found the structures, with the middle of a smooth cutoff at 330 eV in the searches and then at 540 eV. HSE06, DD-PBE0 and HISS are single points at those structures, at 510 eV. DD-PBE0 has 1/ε∞ = 0.242 of exact exchange, by the film's calculated ε∞, and HISS is a double range-separated hybrid. An even number of electrons was relaxed without spin, and then tested for a lower magnetic state in r²SCAN, but in the hybrids only at saddles with a narrow gap. \"HSE06, relaxed\" is no single point, but has each structure converged again in HSE06. At each charge DFT relaxed starting structures about the site, and for a full shell that stayed there a learned potential proposed more. The lowest form at the site was taken, which needn't be the lowest in the cell. Where hops were searched, it then settled, step by step, into any lower minimum that it reaches with its electrons kept, either over less than 0.2 eV or, if that minimum is no hop away, by a way no higher than its lowest hop. Values are for the settled form unless they say otherwise. A vacancy lies at that O site of the perfect film which is left over when all O are matched to those by the least movement, so it can move while trapped electrons stay on some of the same metals. An ionised one often settles at another site, and its main level then includes that move. Annealing, which wasn't done, would let an ionised one find lower sites and the glass close up further about it, and so raise its levels. Where no other start held two electrons, some moved metals or an O by 1 to 3 Å to make room for them, and how fast such a form arises is unknown. A hop moves an O or H by over 1.5 Å to another site, or changes what an H is bonded to. It keeps any trapped electrons at every minimum and saddle on its way, and in r²SCAN has a barrier back of at least 0.15 eV. Its barrier is r²SCAN's highest saddle over the start, with no zero-point energy or correction for images. Where it has several, those within 0.1 eV of that one were tested too, and some lower ones, as where its prefactor is large. Its rate adds the waiting time over any of them that lengthens the wait by a quarter or more in some method. An untested one may still be the slowest. A rate is along that one way, and counts no time in any minimum but the start. A hop's end may fall further. A single hop may be undone, so these aren't the activation energies of diffusion. Climbing-image nudged elastic bands (NEBs) ran towards the likeliest neighbouring minima. A saddle was sought at each hump, and any that converged was relaxed down both sides, until saddles, or NEBs with no hump, joined the two ends, or a few rounds had run. The lowest hops found are given, with each sort of end in turn. Rates are from harmonic transition-state theory with quantum modes and no thermal expansion, times Skodje and Truhlar's tunnelling factor for a parabolic barrier. A prefactor is one saddle's rate divided by exp(−barrier/kT), so it includes the zero-point energy, which the barrier leaves out. Every method's rate has r²SCAN's prefactor, in which any other mode within 15 cm⁻¹ of zero counts as 15. The modes are the whole cell's, at the lower cutoff. Structures and charges are r²SCAN's. A metal counts as bonded to O and to H within 2.65 and 2.45 Å for In and 2.6 and 2.35 Å for Sn. A bond to O is broken or made if it passes that by 0.15 Å on both sides. Coordinates are in Å from the O, the vacant site, the H or the middle of two H.", "film's_making": "The film is modelled by 6 cubic and periodic cells of 155 atoms, with no surface and no hydrogen of their own. They're fully oxidised (In at +3, Sn at +4), so no cation dopes them, and they have no carriers. A learned potential cooled each from a melt, at 30 K/ps from 1,900 to 700 K, at no pressure. Its cations began mixed at random, and cells so small can't show whether they would separate. 3 more of this film's cells were dropped for beginning to crystallise. r²SCAN relaxed the cells to zero pressure, though a cube keeps a shear stress, mostly of 1 to 2 GPa, and aged them: it put a vacancy (neutral, and +2) or a proton at each O, or a hydride beside each metal atom, relaxed, undid that and relaxed again, and kept forms that were over 0.04 eV lower with no O–O or metal–metal bond. A wider search can still find lower ones. A sputtered or ALD film isn't made so, and its structure may differ.", "known_errors": "A random sample of defects was repeated, across some tens of amorphous oxides of In or Sn with various other cations. At the same structures, 55 r²SCAN barriers differed in VASP by 0.04 eV (root mean square; 5% of their mean). Against the RPA at the same structures, 227 barriers differed by 14% of their mean in r²SCAN, 8% in HSE06, 7% in DD-PBE0 and 18% in HISS (root mean squares). On average r²SCAN's were 7% lower, and HISS's 7% higher. The following tests are of the same methods in amorphous In–Ga–Zn oxides, and not in this film. At 34 sites r²SCAN's search was repeated with twice the effort and another seed. Of their 50 lowest barriers, 37 stayed within 0.05 eV. The rest moved by a median of 24%, and three several-fold, mostly as the defect began in another form. At the full cutoff and with opposite finite differences, 12 hops' r²SCAN prefactors moved by 0.08 of a decade (root mean square; 20%), but the harmonic approximation itself wasn't tested. Converged again in cells eight times as large, in r²SCAN at the lower cutoff, 61 barriers moved by 0.10 eV (root mean square; 12% of their mean), and most where the defect rearranges the film widely. Nine more had saddles whose filled level lay over r²SCAN's conduction edge or within 0.3 eV of it, and at least four of those ionised. Even with their electrons kept at the defect, the nine fell by 25% on average (17% in HSE06 at those structures), and two by over 75%. ", "lab_check": "Nothing that this method gives for defects in this film has been checked against measurements. Against six measured amorphous oxides with Sn or Mg, HSE06's gaps were on average 31% too narrow, and HISS's and DD-PBE0's 12 and 15% off (root mean squares). What follows is of the same method in oxides of In, Ga and Zn alone. We found no measured barrier or rate that is known to be this defect's, so these values are unchecked. Models of films' anneals and transistors' drift that were built on like calculations have missed their tests against measurements.", "cell": {"atoms": "In50 Sn10 O95", "side_Å": 12.67, "film's_density_g/cm³": 6.92}, "site": "cell 4, site 136 (In2Sn), an O that was chosen at random, apart from its cell's others", "charges": [{"charge": "+2", "start": {"vacant_O_site_in_the_perfect_film": {"its_metals_(and_how_many_O_each_has)": "In at 2.05 Å (6 O), Sn at 2.07 Å (6 O), In at 2.12 Å (6 O)", "Bader_charge_e": -1.29, "electron's_potential_energy_over_the_mean_at_O_eV": 0.04}}, "search": "13 relaxations at neighbouring places, 23 NEBs and 25 saddles", "hops": [{"hop": "the vacancy moves", "saddles_on_the_way": 3, "at_the_highest": "a rearrangement on the way", "film's_change": {"furthest_move": "O by 2.64 Å", "move_over_0.5_Å": "9 O, 1 Sn and 1 In", "bonds_broken": "6 In–O and 2 Sn–O", "bonds_made": "8 In–O and 1 Sn–O"}, "saddle": {"its_unstable_mode_moves_most": "O", "moving_O's_metals": "In at 2.04 Å (5 O), In at 2.05 Å (6 O), In at 2.12 Å (6 O)", "atoms_within_3.5_Å_of_the_moving_O_xyz": "O 0.00 0.00 0.00; In -1.59 0.97 -0.84; In 1.49 0.16 1.40; In 0.43 -1.70 -1.20; O -1.55 -1.09 -1.90; O 2.25 -1.50 0.23; O 1.85 2.04 0.38; In -1.49 -0.36 2.35; O -2.77 -0.13 0.53; O 0.13 1.52 2.54; O 1.89 -0.50 -2.36; O -0.81 -2.96 0.01; In 2.02 1.68 -1.79; O -1.96 2.40 0.76; O 0.25 -1.21 3.18", "imaginary_wavenumber_cm⁻¹": 122}, "end": {"metals_about_the_emptied_site": "In3Sn"}, "end_over_the_start_eV": {"r²SCAN": -0.92, "HSE06": -0.99, "DD-PBE0": -0.98, "HISS": -1.1}, "barrier_eV": {"r²SCAN": 0.67, "HSE06": 0.67, "DD-PBE0": 0.68, "HISS": 0.67}, "barrier's_range_across_methods": {"eV": 0.01, "percent_of_their_mean": 1}, "zero-point_change_eV": 0.0, "other_saddles_that_slow_it": [{"over_r²SCAN's_highest_eV": {"r²SCAN": -0.01, "HSE06": 0.02, "DD-PBE0": 0.01, "HISS": 0.07}, "imaginary_wavenumber_cm⁻¹": 77, "zero-point_change_eV": -0.01, "prefactor_THz": {"100 °C": 0.82, "250 °C": 0.79, "400 °C": 0.78}}], "rates": {"100 °C": {"prefactor_THz": 0.88, "log10_of_the_rate_per_second": {"r²SCAN": 2.7, "HSE06": 2.4, "DD-PBE0": 2.4, "HISS": 1.9}, "range_in_decades": 0.8}, "250 °C": {"prefactor_THz": 0.89, "log10_of_the_rate_per_second": {"r²SCAN": 5.3, "HSE06": 5.1, "DD-PBE0": 5.0, "HISS": 4.7}, "range_in_decades": 0.6}, "400 °C": {"prefactor_THz": 0.89, "log10_of_the_rate_per_second": {"r²SCAN": 6.7, "HSE06": 6.5, "DD-PBE0": 6.5, "HISS": 6.3}, "range_in_decades": 0.4}}, "notes": ["Its rates count the other saddle given too, while the barrier and the prefactor beside them are those of r²SCAN's highest alone. A height over it is from single points at both saddles, as the search left them, with spin tested only at a narrow gap."]}, {"hop": "the vacancy moves", "saddles_on_the_way": 1, "film's_change": {"furthest_move": "O by 2.15 Å", "move_over_0.5_Å": "8 O and 1 In", "bonds_broken": "8 In–O and 1 Sn–O", "bonds_made": "6 In–O and 1 Sn–O"}, "saddle": {"its_unstable_mode_moves_most": "O", "moving_O's_metals": "In at 1.99 Å (5 O), In at 2.02 Å (5 O)", "atoms_within_3.5_Å_of_the_moving_O_xyz": "O 0.00 0.00 0.00; In -1.94 -0.44 0.00; In 1.65 0.08 -1.17; O 1.89 0.60 1.68; In 1.16 -1.23 2.10; Sn -0.07 2.84 -0.38; O 1.89 2.24 -0.56; O -1.98 2.22 -0.64; O -2.44 0.85 1.75; O 1.60 -2.17 -1.64; O -1.72 -2.48 -0.96; O -0.32 -0.26 3.24; O -0.35 2.86 1.65; In 0.13 -3.36 -0.50; O 3.41 -0.42 -0.26; O 1.63 -2.88 0.99; Sn 0.80 1.71 2.90", "imaginary_wavenumber_cm⁻¹": 177}, "end": {"metals_about_the_emptied_site": "In4"}, "end_over_the_start_eV": {"r²SCAN": -0.28, "HSE06": -0.13, "DD-PBE0": -0.14, "HISS": 0.07}, "barrier_eV": {"r²SCAN": 0.8, "HSE06": 0.73, "DD-PBE0": 0.73, "HISS": 0.71}, "barrier's_range_across_methods": {"eV": 0.09, "percent_of_their_mean": 12}, "zero-point_change_eV": 0.0, "rates": {"100 °C": {"prefactor_THz": 12.0, "log10_of_the_rate_per_second": {"r²SCAN": 2.3, "HSE06": 3.3, "DD-PBE0": 3.2, "HISS": 3.5}, "range_in_decades": 1.2}, "250 °C": {"prefactor_THz": 13.0, "log10_of_the_rate_per_second": {"r²SCAN": 5.4, "HSE06": 6.1, "DD-PBE0": 6.1, "HISS": 6.3}, "range_in_decades": 0.9}, "400 °C": {"prefactor_THz": 14.0, "log10_of_the_rate_per_second": {"r²SCAN": 7.2, "HSE06": 7.7, "DD-PBE0": 7.7, "HISS": 7.8}, "range_in_decades": 0.7}}}, {"hop": "the vacancy moves", "saddles_on_the_way": 3, "film's_change": {"furthest_move": "O by 2.21 Å", "move_over_0.5_Å": "10 O and 1 In", "bonds_broken": "7 In–O and 1 Sn–O", "bonds_made": "8 In–O and 1 Sn–O"}, "saddle": {"its_unstable_mode_moves_most": "O", "moving_O's_metals": "In at 1.97 Å (5 O), Sn at 2.03 Å (6 O)", "atoms_within_3.5_Å_of_the_moving_O_xyz": "O 0.00 0.00 0.00; In 1.33 -0.18 1.45; Sn 0.12 1.36 -1.50; O -1.78 0.65 -1.72; O 1.17 -2.40 0.74; O -0.26 2.86 -0.16; O 2.15 1.82 -1.08; In 0.97 -2.52 -1.43; O 1.60 2.04 1.83; O 0.97 0.40 -2.99; Sn -0.35 2.71 1.84; In -2.25 -1.01 2.31; O -2.20 2.03 1.59; O -3.39 -0.58 0.63", "imaginary_wavenumber_cm⁻¹": 118}, "end": {"metals_about_the_emptied_site": "In2Sn"}, "end_over_the_start_eV": {"r²SCAN": -0.11, "HSE06": -0.12, "DD-PBE0": -0.11, "HISS": -0.15}, "barrier_eV": {"r²SCAN": 1.17, "HSE06": 1.18, "DD-PBE0": 1.19, "HISS": 1.19}, "barrier's_range_across_methods": {"eV": 0.02, "percent_of_their_mean": 2}, "zero-point_change_eV": 0.0, "rates": {"100 °C": {"prefactor_THz": 2.6, "log10_of_the_rate_per_second": {"r²SCAN": -3.4, "HSE06": -3.6, "DD-PBE0": -3.7, "HISS": -3.7}, "range_in_decades": 0.3}, "250 °C": {"prefactor_THz": 2.7, "log10_of_the_rate_per_second": {"r²SCAN": 1.1, "HSE06": 1.0, "DD-PBE0": 0.9, "HISS": 0.9}, "range_in_decades": 0.2}, "400 °C": {"prefactor_THz": 2.7, "log10_of_the_rate_per_second": {"r²SCAN": 3.7, "HSE06": 3.6, "DD-PBE0": 3.5, "HISS": 3.5}, "range_in_decades": 0.1}}}], "notes": ["At the start, relaxing in HSE06 led to another structure, with a move of 0.7 Å, so that has no value."]}, {"charge": "0", "start": {"vacant_O_site_in_the_perfect_film": {"its_metals_(and_how_many_O_each_has)": "In at 2.05 Å (6 O), Sn at 2.07 Å (6 O), In at 2.12 Å (6 O)", "Bader_charge_e": -1.29, "electron's_potential_energy_over_the_mean_at_O_eV": 0.04}, "trapped_electrons": {"of_the_highest_filled_level": "In with 5 O has 20% (and gains 0.64 e), In with 5 O has 12% (and gains 0.35 e)", "closest_of_those_metals": "In–In at 3.09 Å, against 3.61 in the perfect film"}}, "search": "14 relaxations at neighbouring places, 14 NEBs and 10 saddles", "ionising": "It can give electrons to the conduction band. In r²SCAN the lowest such way found has its top 0.11 eV over the start. That is only an upper bound, and has no rate, since the band lies well over its true edge at this k-point. That way is lower than any hop that was found at this charge, so in r²SCAN it would probably ionise first.", "hops": [{"hop": "the vacancy moves", "saddles_on_the_way": 2, "film's_change": {"furthest_move": "O by 3.17 Å", "move_over_0.5_Å": "3 O and 1 Sn", "bonds_broken": "3 In–O and 2 Sn–O", "bonds_made": "5 In–O and 1 Sn–O"}, "saddle": {"its_unstable_mode_moves_most": "O", "moving_O's_metals": "Sn at 2.04 Å (6 O), In at 2.22 Å (6 O)", "atoms_within_3.5_Å_of_the_moving_O_xyz": "O 0.00 0.00 0.00; Sn 1.28 1.07 -1.18; In -2.02 0.83 0.38; O 0.88 2.55 0.29; In 2.20 -0.58 1.49; O 2.58 -0.63 -0.62; O -2.45 -1.04 1.21; Sn -1.40 -0.70 -2.52; O -1.19 1.78 2.10; Sn 0.70 2.36 2.28; O -1.84 2.73 -0.81; O -3.07 0.32 -1.43; In -1.18 -1.47 2.83; In -1.98 -2.77 -0.11; O -0.06 -3.23 -1.27", "imaginary_wavenumber_cm⁻¹": 215}, "end": {"trapped_electrons": {"of_the_highest_filled_level": "Sn with 4 O has 24% (and gains 0.91 e), Sn with 5 O has 8% (and gains 0.30 e)", "closest_of_those_metals": "Sn–Sn at 3.09 Å, against 3.62 in the perfect film"}, "metals_about_the_emptied_site": "InSn2"}, "end_over_the_start_eV": {"r²SCAN": -0.24, "HSE06": -0.22, "DD-PBE0": -0.23, "HISS": -0.32, "HSE06, relaxed": -0.21}, "barrier_eV": {"r²SCAN": 2.1, "HSE06": 2.39, "DD-PBE0": 2.4, "HISS": 2.93, "HSE06, relaxed": 2.4}, "barrier's_range_across_methods": {"eV": 0.82, "percent_of_their_mean": 34}, "zero-point_change_eV": -0.08, "rates": {"100 °C": {"prefactor_THz": 720.0, "log10_of_the_rate_per_second": {"DD-PBE0": -17.6}}, "250 °C": {"prefactor_THz": 530.0, "log10_of_the_rate_per_second": {"DD-PBE0": -8.4}}, "400 °C": {"prefactor_THz": 470.0, "log10_of_the_rate_per_second": {"DD-PBE0": -3.3}}}, "notes": ["At the saddle, in r²SCAN, HSE06, HISS and relaxed HSE06, the highest filled level lies over the conduction edge or within 0.3 eV of it, so in a larger cell the band may take its electrons."]}], "notes": ["The search went on past any minimum in which its electrons stayed on the same two metals, or in the same lone pair of a Sn, Sb or Ge, and counted that as its own site.", "At the start, in r²SCAN, the highest filled level lies over the conduction edge or within 0.3 eV of it, so in a larger cell the band may take its electrons."]}], "note_on_the_runs": "A run of rough relaxations has up to four, with the time of all and the steps of the longest.", "run_times": ["rough r²SCAN relaxations of a search, in our DFT code, 8 runs (154 atoms): 179 to 804 s each on 4 vCPUs (AMD EPYC, AMD EPYC 9755, Intel Xeon).", "rough r²SCAN bands, with their saddles and descents, in our DFT code, 37 runs (154 atoms): 116 to 2,473 s each on 4 vCPUs (AMD EPYC, AMD EPYC 9755, Intel Xeon).", "r²SCAN saddle search and single point, in our DFT code, 4 runs (154 atoms): 248 to 612 s each on 8 vCPUs (AMD EPYC, Intel Xeon).", "single points in HSE06, DD-PBE0, HISS, with the search for lower states, in our DFT code, 8 runs (154 atoms): 36 to 117 s each on one H100.", "HSE06 saddle search and single point, in our DFT code, 4 runs (154 atoms): 26 to 35 s each on one H100.", "r²SCAN relaxation and single point, in our DFT code, 5 runs (154 atoms): 138 to 476 s each on 8 vCPUs (AMD EPYC, Intel Xeon).", "HSE06 relaxation and single point, in our DFT code, 4 runs (154 atoms): 20 to 24 s each on one H100.", "the whole cell's rough r²SCAN force constants, by finite differences, in our DFT code, 7 runs (154 atoms): 132 to 210 s each on one H100.", "single points in r²SCAN, HSE06, DD-PBE0, HISS, with the search for lower states, in our DFT code, 2 runs (154 atoms): 36 to 41 s each on one H100."]}